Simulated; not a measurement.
{"material": "P-62m Pd₂Si(10-10) on P4₂/ncm AuI(001)", "family": "metals on semiconductors and insulators", "design": {"substrate": "AuI", "film": "Pd2Si", "fit": 1}, "method": "One abrupt interface between two stoichiometric slabs in vacuum, at 0 K, with the film strained to the substrate. Indices are on the axes of each space group's standard setting. Each crystal was relaxed beforehand in r²SCAN+rVV10 in VASP. The learned potential PET-MAD ranked its faces and endings, and with D3 chose the arrangement, and but for magnetic metals and some other magnets set the film's thinning and inner displacements and each slab's far face, which DFT holds as they are. r²SCAN+rVV10 in our DFT code (PAW, 480 eV, dipole correction) relaxed up to 6 Å on each side of the interface, and the same atoms of each slab alone, for up to three pairs of endings. The values are those of the pair with the highest work of separation less the cost of its two cuts, which is the potential's less what the bare slabs gain in DFT. Band edges are those of the unstrained bulk crystals in HSE06, plus any spin–orbit shift from r²SCAN in VASP, lined up by the atoms' potentials in each slab's middle, and followed to the interface along any field there.", "check_against_measurements": {"summary": "The barriers were compared with published measurements on 249 pairs, whatever face was measured and with a pair's two barriers related by its measured gap, and were 0.45 eV off for electrons and 0.53 for holes (root mean square), with the largest misses on wide gaps. Their differences between two substrates under one metal beat predicting none, though for electrons only narrowly without the gaps of over 5 eV, but those between two metals on one substrate didn't: they were 0.44 eV off against 0.38, though 70% of those measured at 0.2 eV or more had the right sign. The works were compared with those of 62 pairs, mostly from liquid drops on ceramics or glass and then raised by 28% (the median by which the solid metals' calculated surface energies exceed their liquids' measured surface tensions), and were 0.76 J/m² too high on average, most of all on nitrides, SiC and diamond, and their differences were worse than predicting none (1.04 against 0.54 J/m²). The dipole is unchecked. Where two metals' barriers were calculated to differ by 0.65 eV or more, the measured difference was typically a third of that, so a ranking of metals is the calculation's, and may not hold in real contacts. The 25 electron barriers that were calculated at 0.6 eV or less, with 1.5 eV or more for holes, were 0.5 eV too low on average. About a fifth of the library was added after this comparison: most of its magnets, ordered alloys and semimetals, every crystal of over 24 atoms, and those with Pr, Nd or a noble gas. Eleven electron barriers with those metals, seven of them Cr's, were then 0.77 eV off, or 0.43 without Cr on BN, which was 2.2 eV too low. Three more were stopped unfinished.", "properties": {"electron barrier": {"bar": "missed, with an error in a change of substrate of 0.63 eV, against a bar of 0.40 and 1.31 for predicting no change", "least_change_taken_as_resolved": "0.65 eV"}, "hole barrier": {"bar": "missed, with an error in a change of substrate of 0.80 eV, against a bar of 0.40 and 1.71 for predicting no change", "least_change_taken_as_resolved": "0.8 eV"}}, "failed": {"a barrier's change between two metals on one substrate": "an error of 0.44 eV, against a bar of 0.40 and 0.38 for predicting no change", "work of separation": "an error in a change of 1.04 J/m², against a bar of 0.45 and 0.54 for predicting no change"}}, "known_limit": "Against measurements of liquid metals on crystals with a gap, this method's works of separation did worse than predicting no change. They are those of ideal, clean faces, and can be many times the measured ones, above all on diamond, SiC and nitrides.", "warnings": ["Nothing tests how far the two crystals would react in time, or whether this interface could be grown. Other faces, endings or oxygen contents can give very different values."], "substrate": {"formula": "AuI", "space_group": "P4_2/ncm", "lattice_lengths_A": [4.278, 4.278, 13.999], "face": "(001)", "cells_in_the_ending": 1, "outer_planes_before_relaxing": "I, Au₂ at 2.1 Å", "on_the_relaxed_bare_face": "each element's outermost atom lies at a depth of 0.0 Å for I and 2.2 Å for Au", "hse06_gap_eV": 2.1, "r2scan_rvv10_gap_without_spin_orbit_coupling_eV": 1.67, "spin_orbit_coupling_included": true, "bare_ionisation_energy_eV": 5.13, "bare_electron_affinity_eV": 3.03}, "film": {"formula": "Pd2Si", "space_group": "P-62m", "lattice_lengths_A": [6.466, 6.466, 3.492], "face": "(10-10)", "cells_in_the_ending": 1, "outer_planes_before_relaxing": "Pd, Si at 0.3 Å, Pd at 0.7 Å, Pd₂Si at 2.2 Å", "on_the_relaxed_bare_face": "each element's outermost atom lies at a depth of 0.0 Å for Pd and 0.3 Å for Si", "note": "The lattice lengths are the unstrained crystal's, and the bare levels the strained film's.", "bare_work_function_eV": 4.74}, "fit": "4 cells of Pd₂Si(10-10) on 5 of AuI(001), with [1-21-6] along [120], in 91.5 Å² and 168 atoms; the film is strained by +4.6% and −3.1% in the plane and −0.6% along its normal", "values": {"electron_barrier_eV": 1.18, "hole_barrier_eV": 0.92, "work_of_separation_J_per_m2": 0.53, "shortest_distance_across_A": 2.77, "interface_dipole_eV": 0.53}, "standard_errors": {}, "definitions": {"electron_barrier_eV": "The substrate's conduction edge less the Fermi level.", "hole_barrier_eV": "The Fermi level less the substrate's valence edge.", "work_of_separation_J_per_m2": "The energy to part the interface into two relaxed slabs, with the film still strained.", "shortest_distance_across_A": "The shortest distance between an atom of the substrate and one of the film.", "interface_dipole_eV": "How far joining raises the film's levels against the substrate's, from where a common vacuum level puts them."}, "search": ["the learned potential PET-MAD, with D3's dispersion, relaxed 48 placings of 3 pairs of endings, and has a work of separation of 0.61 J/m² for this one", "AuI ends, before relaxing and in one cell of its face, in I, Au₂ at 2.1 Å", "Pd₂Si ends, before relaxing and in one cell of its face, in Pd, Si at 0.3 Å, Pd at 0.7 Å, Pd₂Si at 2.2 Å"], "other_endings": ["in the same DFT with Pd₂Si ending in Pd, Si at 0.4 Å, Pd at 0.7 Å, Pd at 1.9 Å, which ranks 0.06 J/m² behind: electron barrier 1.26 eV, hole barrier 0.84 eV, dipole +0.42 eV and work of separation 0.57 J/m², with a bare work function of 4.72 eV for Pd₂Si and Pd–I nearest across (its joined cell's furthest atom, of Pd, moved 0.53 Å)", "in the same DFT with Pd₂Si ending in Pd₂Si, Pd at 1.5 Å, Si at 1.9 Å, Pd at 2.2 Å, which ranks 0.13 J/m² behind: electron barrier 1.18 eV, hole barrier 0.92 eV, dipole +0.59 eV and work of separation 0.50 J/m², with a bare work function of 4.80 eV for Pd₂Si and Pd–I nearest across (its joined cell's furthest atom, of Pd, moved 0.37 Å)"], "bonding": "shortest distance across 2.77 Å (Pd–I, the film's atom first); contacts within 1.17 times their covalent radii and 0.7 Å of both atoms' shortest: Pd–I 6.6 per nm² at 2.77–3.14 Å", "structure": {"cell_A": [[4.278, 8.555, 0.0], [-8.555, 4.278, 0.0], [0.0, 0.0, 50.4]], "symbols": "I Au Au I I Au Au I I Au Au I I Au Au I I Au Au I I Au Au I I Au Au I I Au Au I I Au Au I I Au Au I I Au Au I I Au Au I I Au Au I I Au Au I I Au Au I Pd Si Pd Pd Pd Si Pd Si Pd Pd Si Pd Pd Pd Si Pd Si Pd Pd Si Pd Pd Pd Si Pd Si Pd Pd Si Pd Pd Pd Si Pd Si Pd Pd Si Pd Pd Pd Si Pd Si Pd Pd Si Pd Pd Pd Si Pd Si Pd Pd Si Pd Pd Pd Si Pd Si Pd Pd Si Pd Pd Pd Si Pd Si Pd Pd Si Pd Pd Pd Si Pd Si Pd Pd Si Pd Pd Pd Si Pd Si Pd Pd Si Pd Pd Pd Si Pd Si Pd Pd Si Pd Pd Pd Si Pd Si Pd", "substrate_atoms": 60, "positions_from_the_learned_potential_A": [[-4.28, 6.42, 7.2], [-3.21, 5.35, 9.36], [-1.07, 7.49, 9.36], [-2.14, 4.28, 11.52], [-4.28, 6.42, 14.23], [-1.07, 5.35, 16.38], [-3.21, 7.49, 16.38], [-2.14, 4.28, 18.52], [-4.28, 6.34, 21.26], [-3.21, 5.26, 23.44], [-1.14, 7.53, 23.45], [-1.92, 4.34, 25.61], [-4.28, 10.7, 7.2], [-3.21, 9.63, 9.36], [-5.34, 3.21, 9.36], [-2.14, 8.56, 11.52], [-4.28, 10.69, 14.23], [-1.07, 9.62, 16.38], [-3.21, 11.76, 16.38], [-2.14, 8.56, 18.52], [-4.2, 10.56, 21.16], [-3.19, 9.53, 23.42], [-5.43, 3.19, 23.43], [-2.26, 8.47, 25.76], [0.0, 2.14, 7.2], [-7.49, 5.35, 9.36], [-5.34, 7.49, 9.36], [-6.42, 4.28, 11.52], [-0.0, 2.14, 14.23], [-5.35, 5.35, 16.38], [1.07, 3.21, 16.38], [-6.42, 4.28, 18.52], [-0.01, 2.09, 21.19], [-7.51, 5.26, 23.36], [-5.35, 7.41, 23.42], [-6.53, 4.24, 25.65], [0.0, 6.42, 7.2], [1.07, 5.35, 9.36], [3.21, 7.49, 9.36], [2.14, 4.28, 11.52], [-0.0, 6.42, 14.23], [-5.35, 9.62, 16.38], [1.07, 7.49, 16.38], [2.14, 4.28, 18.52], [-0.03, 6.49, 21.28], [1.12, 5.28, 23.32], [3.28, 7.37, 23.29], [2.12, 4.24, 25.57], [-4.28, 2.14, 7.2], [1.07, 9.63, 9.36], [-1.07, 3.21, 9.36], [2.14, 8.56, 11.52], [0.0, 10.69, 14.23], [-1.07, 1.07, 16.38], [-3.21, 3.21, 16.38], [2.14, 8.56, 18.52], [-4.35, 2.23, 21.19], [1.01, 9.74, 23.34], [-1.04, 3.18, 23.36], [2.03, 8.4, 25.37], [-2.41, 3.23, 43.2], [0.8, 9.65, 42.91], [-1.53, 8.87, 42.72], [-4.7, 2.47, 41.18], [-1.93, 1.61, 41.05], [-2.92, 10.19, 41.28], [-1.53, 8.87, 39.73], [0.78, 9.64, 39.31], [-1.91, 3.4, 38.91], [-0.92, 10.86, 37.84], [-0.26, 2.16, 37.49], [-2.59, 1.39, 37.11], [-1.45, 3.54, 35.64], [-0.91, 9.07, 35.64], [-4.01, 2.7, 35.64], [-2.59, 1.39, 34.16], [-2.4, 8.58, 33.79], [-0.92, 10.86, 33.44], [-2.01, 3.38, 32.32], [0.76, 9.73, 31.96], [-1.57, 9.01, 31.51], [-4.73, 2.51, 29.88], [-1.92, 1.61, 30.19], [-2.96, 10.18, 29.82], [-1.47, 8.73, 28.51], [0.82, 9.55, 28.42], [-2.57, 3.22, 28.04], [2.94, 8.58, 43.2], [1.87, 6.44, 42.91], [-0.46, 5.67, 42.72], [0.65, 7.82, 41.18], [3.42, 6.96, 41.05], [-1.85, 6.98, 41.28], [-0.46, 5.67, 39.73], [1.85, 6.44, 39.31], [3.43, 8.74, 38.91], [0.15, 7.65, 37.84], [-3.47, 11.79, 37.49], [2.76, 6.74, 37.11], [-0.39, 0.33, 35.64], [0.16, 5.87, 35.64], [1.33, 8.04, 35.64], [2.76, 6.74, 34.16], [-1.33, 5.37, 33.79], [0.15, 7.65, 33.44], [3.47, 8.75, 32.36], [1.89, 6.36, 31.95], [-0.4, 5.54, 31.53], [0.65, 7.83, 30.28], [3.4, 6.97, 30.18], [-1.79, 7.01, 30.15], [-0.51, 5.78, 28.55], [1.78, 6.55, 28.43], [3.0, 8.6, 27.99], [-4.55, 9.65, 43.2], [-5.62, 7.51, 42.91], [0.61, 2.46, 42.72], [1.72, 4.61, 41.18], [-4.07, 8.03, 41.05], [-0.78, 3.77, 41.28], [0.61, 2.46, 39.73], [-5.64, 7.51, 39.31], [-4.05, 9.81, 38.91], [1.22, 4.44, 37.84], [-2.4, 8.58, 37.49], [-4.73, 7.81, 37.11], [-3.59, 9.96, 35.64], [1.23, 2.66, 35.64], [2.4, 4.83, 35.64], [-4.73, 7.81, 34.16], [-0.26, 2.16, 33.79], [1.22, 4.44, 33.44], [-4.17, 9.76, 32.3], [-5.66, 7.6, 31.96], [0.55, 2.57, 31.55], [1.71, 4.55, 29.88], [-4.03, 7.96, 30.19], [-0.79, 3.76, 29.86], [0.64, 2.29, 28.55], [-5.55, 7.23, 28.42], [-4.7, 9.56, 28.07], [-3.48, 6.44, 43.2], [-4.55, 4.3, 42.91], [-6.88, 3.53, 42.72], [-5.77, 5.68, 41.18], [-3.0, 4.82, 41.05], [-8.27, 4.84, 41.28], [-6.88, 3.53, 39.73], [-4.57, 4.3, 39.31], [-2.98, 6.6, 38.91], [-6.27, 5.51, 37.84], [-1.33, 5.37, 37.49], [-3.66, 4.6, 37.11], [-2.52, 6.75, 35.64], [-6.25, 3.73, 35.64], [-5.08, 5.9, 35.64], [-3.66, 4.6, 34.16], [-3.47, 11.79, 33.79], [-6.27, 5.51, 33.44], [-2.89, 6.64, 32.39], [-4.53, 4.2, 31.96], [-2.59, 11.94, 31.53], [-5.78, 5.66, 30.36], [-2.99, 4.9, 30.21], [-8.26, 4.84, 30.14], [-6.94, 3.69, 28.52], [-4.62, 4.53, 28.44], [-3.33, 6.48, 27.93]], "relaxed_positions_A": [[-4.28, 6.42, 7.2], [-3.21, 5.35, 9.36], [-1.07, 7.49, 9.36], [-2.14, 4.28, 11.52], [-4.28, 6.42, 14.23], [-1.07, 5.35, 16.38], [-3.21, 7.49, 16.38], [-2.14, 4.28, 18.52], [-4.26, 6.33, 21.29], [-3.2, 5.24, 23.45], [-1.11, 7.53, 23.45], [-1.93, 4.29, 25.58], [-4.28, 10.7, 7.2], [-3.21, 9.63, 9.36], [-5.34, 3.21, 9.36], [-2.14, 8.56, 11.52], [-4.28, 10.69, 14.23], [-1.07, 9.62, 16.38], [-3.21, 11.76, 16.38], [-2.14, 8.56, 18.52], [-4.18, 10.54, 21.17], [-3.15, 9.52, 23.42], [-5.42, 3.16, 23.41], [-2.26, 8.39, 25.73], [0.0, 2.14, 7.2], [-7.49, 5.35, 9.36], [-5.34, 7.49, 9.36], [-6.42, 4.28, 11.52], [0.0, 2.14, 14.23], [-5.35, 5.35, 16.38], [1.07, 3.21, 16.38], [-6.42, 4.28, 18.52], [0.01, 2.07, 21.2], [-7.5, 5.25, 23.36], [-5.35, 7.43, 23.4], [-6.47, 4.24, 25.6], [0.0, 6.42, 7.2], [1.07, 5.35, 9.36], [3.21, 7.49, 9.36], [2.14, 4.28, 11.52], [0.0, 6.42, 14.23], [-5.35, 9.62, 16.38], [1.07, 7.49, 16.38], [2.14, 4.28, 18.52], [-0.02, 6.47, 21.28], [1.14, 5.28, 23.31], [3.32, 7.34, 23.31], [2.13, 4.24, 25.56], [-4.28, 2.14, 7.2], [1.07, 9.63, 9.36], [-1.07, 3.21, 9.36], [2.14, 8.56, 11.52], [0.0, 10.69, 14.23], [-1.07, 1.07, 16.38], [-3.21, 3.21, 16.38], [2.14, 8.56, 18.52], [-4.32, 2.21, 21.19], [1.02, 9.74, 23.35], [-1.03, 3.17, 23.35], [2.08, 8.41, 25.36], [-2.42, 3.25, 43.22], [0.78, 9.66, 42.92], [-1.55, 8.89, 42.74], [-4.71, 2.48, 41.19], [-1.94, 1.62, 41.06], [-2.94, 10.21, 41.3], [-1.54, 8.89, 39.75], [0.77, 9.66, 39.33], [-1.93, 3.41, 38.93], [-0.93, 10.87, 37.85], [-0.28, 2.18, 37.5], [-2.61, 1.4, 37.13], [-1.47, 3.55, 35.65], [-0.92, 9.09, 35.65], [-4.03, 2.71, 35.65], [-2.61, 1.4, 34.17], [-2.42, 8.59, 33.8], [-0.94, 10.87, 33.45], [-2.0, 3.4, 32.36], [0.74, 9.73, 31.98], [-1.57, 9.03, 31.5], [-4.74, 2.54, 29.86], [-1.94, 1.65, 30.21], [-2.96, 10.2, 29.79], [-1.47, 8.77, 28.51], [0.8, 9.57, 28.44], [-2.64, 3.24, 28.04], [2.93, 8.59, 43.22], [1.85, 6.45, 42.92], [-0.48, 5.68, 42.74], [0.63, 7.83, 41.19], [3.4, 6.97, 41.06], [-1.87, 7.0, 41.3], [-0.47, 5.68, 39.75], [1.84, 6.45, 39.33], [3.42, 8.76, 38.93], [0.14, 7.66, 37.85], [-3.49, 11.8, 37.5], [2.74, 6.75, 37.13], [-0.4, 0.34, 35.65], [0.15, 5.88, 35.65], [1.32, 8.06, 35.65], [2.74, 6.75, 34.17], [-1.35, 5.38, 33.8], [0.13, 7.66, 33.45], [3.49, 8.77, 32.38], [1.87, 6.37, 31.97], [-0.42, 5.57, 31.52], [0.65, 7.84, 30.28], [3.42, 6.94, 30.2], [-1.84, 7.02, 30.12], [-0.5, 5.8, 28.56], [1.78, 6.53, 28.46], [2.95, 8.6, 28.05], [-4.56, 9.66, 43.22], [-5.63, 7.52, 42.92], [0.59, 2.47, 42.74], [1.7, 4.62, 41.19], [-4.08, 8.04, 41.06], [-0.8, 3.79, 41.3], [0.6, 2.47, 39.75], [-5.65, 7.52, 39.33], [-4.07, 9.83, 38.93], [1.2, 4.46, 37.85], [-2.42, 8.59, 37.5], [-4.74, 7.82, 37.13], [-3.61, 9.97, 35.65], [1.22, 2.67, 35.65], [2.39, 4.85, 35.65], [-4.75, 7.82, 34.17], [-0.28, 2.18, 33.8], [1.2, 4.46, 33.45], [-4.13, 9.8, 32.37], [-5.69, 7.62, 31.99], [0.53, 2.58, 31.55], [1.7, 4.56, 29.91], [-4.07, 8.03, 30.24], [-0.82, 3.78, 29.83], [0.65, 2.3, 28.59], [-5.56, 7.23, 28.48], [-4.77, 9.52, 28.03], [-3.49, 6.45, 43.22], [-4.56, 4.31, 42.92], [-6.89, 3.54, 42.74], [-5.78, 5.69, 41.19], [-3.01, 4.83, 41.06], [-8.28, 4.86, 41.3], [-6.89, 3.54, 39.75], [-4.58, 4.31, 39.33], [-3.0, 6.62, 38.93], [-6.28, 5.53, 37.85], [-1.35, 5.39, 37.5], [-3.68, 4.61, 37.13], [-2.54, 6.76, 35.65], [-6.27, 3.74, 35.65], [-5.1, 5.92, 35.65], [-3.68, 4.61, 34.17], [-3.49, 11.8, 33.8], [-6.28, 5.53, 33.45], [-2.87, 6.67, 32.41], [-4.54, 4.2, 31.99], [-2.59, 11.95, 31.52], [-5.79, 5.68, 30.42], [-3.0, 4.87, 30.24], [-8.31, 4.84, 30.14], [-6.95, 3.73, 28.54], [-4.65, 4.59, 28.45], [-3.32, 6.53, 28.02]], "largest_force_eV_per_A": 0.019}, "run_times": ["structure search with the learned potential PET-MAD and D3 (168 atoms): 263 s on 16 vCPUs (AMD EPYC).", "r²SCAN+rVV10 potentials and edges of a bulk crystal in our DFT code (8 atoms): 5 s on 16 vCPUs (AMD EPYC).", "HSE06 band edges of a bulk crystal in our DFT code (8 atoms): 18 s on 16 vCPUs (AMD EPYC).", "r²SCAN+rVV10 relaxation of a slab in our DFT code, 7 runs (60 to 168 atoms): 103 to 892 s each on 16 vCPUs (Intel Xeon).", "r²SCAN+rVV10 single point of a slab in our DFT code, 3 runs (168 atoms): 319 to 394 s each on 60 vCPUs (AMD EPYC, Intel Xeon).", "r²SCAN+rVV10 single point of a slab in our DFT code, 4 runs (60 to 108 atoms): 237 to 358 s each on 16 vCPUs (Intel Xeon)."]}